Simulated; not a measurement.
{"formula": "Ti6MnGe2", "space_group": "P-62m", "property": "magnetocrystalline anisotropy and orbital moments", "method": {"name": "r²SCAN with spin–orbit coupling, in the projected form, by second variation, summed by tetrahedra", "program": "dft", "known_error": "On 20 ferromagnetic metals in our tests, given their measured structures and orders, it had the measured easy direction for 16 and the anisotropy constant within a factor of two for 10, but another order can reverse its sign. r²SCAN has no unique form for spins that can tilt. On 60 random magnets with small cells, in the DFT code but with smearing, older PAW data and coarser k-meshes, the spin–orbit part in its multicollinear form, which we trust less, differed from the projected form's by a median of 21%, and had the other sign for 6. In the projected form, second variation came within 10% of self-consistent runs for 56 of the 58 of those that had both."}, "notes": ["The anisotropy is for 0 K, and includes the dipolar energy. We haven't tested the orbital moments against measurements.", "An element's sites are numbered as they come in the structure.", "The remaining notes are on the crystal's structure and ground state.", "r²SCAN can give a metal moments that are too large, or that the real one lacks, and can choose the wrong order."], "structure": {"cell": {"a": 7.008, "c": 3.377}, "sites": [["Ti", "3f", 0.405, 0, 0], ["Ti", "3g", 0.7511, 0, 0.5], ["Mn", "1a", 0, 0, 0], ["Ge", "2d", "1/3", "2/3", 0.5]], "relaxed_in": "r²SCAN", "starting_structure": "a guess, made by putting other elements into a known structure and scaling its cell"}, "values": {"anisotropy_constant_MJ_per_m3": -0.029, "anisotropy_energy_meV_per_magnetic_atom": -0.026, "easy_plane_at_right_angles_to": "c", "direction_is_clear_of_the_k_point_error": true, "field_that_turns_it_out_of_the_plane_T": 0.32, "spin_magnetisation_T": 0.23, "orbital_moments_μB": {"spins along c": {"Ti1": -0.003, "Ti2": -0.004, "Mn": 0.003}, "spins along a": {"Ti1": -0.005, "Ti2": -0.003, "Mn": 0.001}}}, "ground_state": {"method": "r²SCAN", "program": "dft", "energy_above_hull_meV_per_atom": 52, "magnetic_order": "ferromagnetic"}, "notes_on_the_results": {"notes": ["Spin–orbit coupling is added to the collinear state by second variation. In r²SCAN the spin moments within atomic spheres are Ti1 0.15, Ti2 0.06, Mn 1.91 μB.", "The spins lie in the plane at right angles to c. Along c they cost 0.0262 meV per magnetic atom more, so K = −0.0293 MJ/m³, to within about 0.0094 from the k-points and how they are summed.", "In meV per magnetic atom, the energy along a less that along c is made of −0.0310 from spin–orbit coupling in second variation with smearing, −0.0052 from removing the smearing and +0.0100 from the dipolar fields between the atoms (without a sample's shape). Half the change in each element's spin–orbit energy is Ti +0.0003, Mn −0.0192, Ge −0.0118. That splits what two elements cause together equally between them, and would add up to the first part if second order were exact.", "Orbital moments are means over a site's atoms, projected on orthogonalised (Löwdin) atomic orbitals, in second variation, and positive where parallel to the atom's spin.", "As a magnet it has no easy axis, and so no magnetic hardness.", "The dipolar part is summed over the spin density of the run without spin–orbit coupling. It leaves out each atom's field on itself, taking an atom to be all the points that lie nearest to it. With touching spheres as the atoms, it would be +0.0070 meV per magnetic atom, in place of +0.0100.", "In its projected form, r²SCAN sees the spin density only along the direction that is being tested, so a tilt of the spins away from that direction has no exchange field.", "The finest k-mesh has 2,376 points. The directions' energies are summed on it by tetrahedra, which have no smearing but converge more slowly with the k-mesh. The density, the spin and orbital moments and the elements' shares have a Gaussian smearing of 0.1 eV. The PAW data and the cutoff, of 528 eV, are the defaults of the DFT code."]}, "run_times": {"this_property": ["r²SCAN single point (9 atoms, 297 k-points, spin-polarised): 37 s on 4 vCPUs (Intel Xeon).", "NumPy and SciPy, dipolar sum over the spin density: 7 s on 4 vCPUs (Intel Xeon).", "r²SCAN single point with force-theorem magnetic anisotropy, continued from the converged state (9 atoms, 297 k-points, 2,376-point k-mesh for the non-self-consistent bands, spin-polarised): 4.2 min on 4 vCPUs (Intel Xeon).", "Together these used 20 vCPU-minutes."]}}